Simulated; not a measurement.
{"reaction": "SiBr4 + H2O2 → SiBr3OOH + HBr", "what": "Protolysis in the gas: the OOH of H2O2 takes the place of Br on Si, and that leaves with its H.", "about": "One reaction of two uncharged molecules in the gas. The first is a precursor for atomic layer or chemical vapour deposition, a fragment of one or the product of its earlier exchanges, and the other a co-reactant, etchant, by-product or radical that it may meet. Such reactions run where doses overlap, and are only analogues of those on a surface. The reaction was listed by rule, so the same pair may react faster in another way, and its molecules may never have been made. Each is taken as a monomer, though some, such as BH3 and many of Al's, dimerise. Formulas show which atoms are joined, and no multiple bonds.", "method": {"program": "PySCF 2.15.1, in Gaussian basis sets with density fitting. Elements beyond Kr have scalar-relativistic core potentials, and lighter ones no relativity.", "search": "The learned potential OrbMol-v2 searched each molecule's shapes, conformers and spins. It sought the path from random guesses with the bonds half made, and by drawing the free molecules together, and followed each saddle down on both sides. Isomers of one complex are taken to interconvert freely.", "structures": "The lowest few forms of each molecule and the lowest path's saddles were relaxed in ωB97X-D3(BJ), in def2-TZVP with def2-SVP on C and H. So were that path's intermediates, and the reactants' complex and the deepest one where the potential binds them by over 34 kJ/mol, in one whole spin. That functional also gave the harmonic vibrations (by finite differences), the dipoles, the Mayer bond orders and the Hirshfeld charges, whose free atoms are spherical, spin-restricted Hartree–Fock ones.", "energies": "Single points on those structures in def2-TZVPD, with no counterpoise correction. ωB97M-V is the main method, and each molecule has the spin that is lowest in it. Open shells are unrestricted, and so is a singlet saddle, pair's complex or molecule with a partly filled d shell, where ωB97X-D3(BJ) finds that lower. Those states were tested for stability only in that functional, from which the others start. The d⁰ molecules of Cr, Ru and Os were tested too, unless a doubt says otherwise, but are taken as open shells only where all four functionals prefer that by 8 kJ/mol or more, since exact exchange favours it. Other singlet molecules are restricted and untested. r²SCAN has no exact exchange, and usually puts barriers too low. Spin–orbit coupling is left out, but for the levels of free O, OH and halogen atoms, which are from separate first-order PBE0 runs in our DFT code.", "CCSD(T)": "On restricted Hartree–Fock orbitals with a frozen core, in def2-TZVPP, plus MP2's change on going to def2-QZVPP. It isn't extrapolated to a complete basis. Transition metals' outer s and p shells, and the d shells of Ga to Br and In to I, are correlated in these valence bases with no counterpoise correction, which overbinds their saddles and complexes (by up to 26 kJ/mol, or 39%, in a few tests in MP2).", "thermal_terms": "Ideal gases at 1 bar, of rigid rotors with unscaled harmonic vibrations, each in one conformer. The entropy of modes under about 100 cm⁻¹ is damped by Grimme's formula. All the methods share these terms.", "rates": "Transition-state theory from the free reactants over each saddle, with Eckart's tunnelling. That is in series with their meeting, as hard spheres 5 Å across, and with the products' parting, by detailed balance with such a meeting (or for a single product, with its falling apart at kT/h). They're forward rates, in the limit of high pressure, with any complex in a steady state. An error of 10 kJ/mol changes one eightfold at 300 °C. The shared entropies' error can be tenfold too, and isn't in the spread."}, "known_errors": ["Against measurements on small molecules, ωB97M-V missed three of our five marks. Its reaction enthalpies are off by 7 kJ/mol on average (8%) in 27 cases with no transition metal, which passed, and by 20 (24%) in 14 with one, which missed. Its 16 rates of abstraction are off threefold on average, which passed. Its 12 other rates are off twentyfold, and their changes between like cases by 106%, which missed. The worst are its only two of transition metals: Ti(NMe2)4 with NH3 is ten million times too slow, for no known reason, and Fe(CO)4 with H2, which changes spin, 20,000 times too fast. Its 20 activation energies are off by 7 kJ/mol (42%), which missed. In that order CCSD(T), which lacks that Ti case, is off by 6%, 16%, elevenfold, eightfold and 21%. Four more cases have no calculated rate. Nearly all the rates are of silanes and germanes, and none is of Mo, W, Ru, Rh or Ir, nor of an exchange between centres, a silylation, an addition to an oxo or a transfer of O.", "In 47 random cases with a rate, most of them small, a separate search from other random starts gave one over ten times higher in 1 (2%), by 300,000 times, and over ten times lower in 2.", "DFT refines only the potential's lowest saddle for a stage, unless that fails. "], "molecules": {"SiBr4": {"spin": "singlet", "reacting_bonds": ["Si–Br 2.18 Å, order 1.26"], "charges_e": ["Si +0.25"], "dipole_D": 0.01, "symmetry_number": 12}, "H2O2": {"spin": "singlet", "reacting_bonds": ["H–O 0.97 Å, order 0.98"], "dipole_D": 1.85, "symmetry_number": 2}, "SiBr3OOH": {"spin": "singlet", "reacting_bonds": ["Si–O 1.66 Å, order 1.16; summed over that group's 2 donor atoms, 1.27"], "charges_e": ["Si +0.32"], "dipole_D": 1.44, "symmetry_number": 1}, "HBr": {"spin": "singlet", "reacting_bonds": ["H–Br 1.42 Å, order 0.99"], "dipole_D": 0.95, "symmetry_number": 1}}, "reaction_enthalpy_at_298_K_kJ_mol": {"ωB97M-V": -13.2, "PW6B95-D3(BJ)": -7.4, "PBE0-D3(BJ)": -2.6, "r²SCAN-D4": -15.9, "CCSD(T)": -14.1, "range": "13.3 kJ/mol, 125% of their mean size", "signs": "agree"}, "of_which_zero_point_kJ_mol": -9.8, "reaction_entropy_at_298_K_J_mol_K": 5.3, "ωB97M-V_reaction_free_energy_at_1_bar_kJ_mol": {"100 °C": -15.2, "200 °C": -16.0, "300 °C": -16.9, "400 °C": -18.0}, "paths": [{"whole_spin": "singlet", "tries": 240, "path": "The lowest found. A lower one may exist.", "stages": [{"saddle_between": "the reactants' complex and the products' complex, by descents in DFT", "imaginary_mode_cm-1": "357i", "enthalpy_over_the_free_reactants_at_298_K_kJ_mol": {"ωB97M-V": 87.8, "PW6B95-D3(BJ)": 88.3, "PBE0-D3(BJ)": 82.1, "r²SCAN-D4": 72.1, "CCSD(T)": 93.8, "range": "21.7 kJ/mol, 26% of their mean size", "signs": "agree"}, "of_which_zero_point_kJ_mol": -5.8, "entropy_at_298_K_J_mol_K": -155.9, "parting": ["Si–Br 2.77 Å, order 0.50", "H–O 1.12 Å, order 0.55"], "forming": ["Si–O 1.80 Å, order 0.83; summed over that group's 2 donor atoms, 0.90", "H–Br 1.77 Å, order 0.44"], "charge_on_the_first_reactants_atoms_e": -0.14, "structure_Å": "Br 0.00 0.00 0.00; Si 1.42 -1.74 0.19; Br 0.48 -3.23 -1.06; Br 2.97 -3.76 1.29; Br 3.28 -0.80 -0.43; O -0.23 -2.02 2.36; H -0.57 -1.12 2.13; O 1.13 -1.89 1.96; H 1.73 -2.83 2.14"}]}], "rates": {"°C": [100, 200, 300, 400], "log10_rate_constant_cm3_per_molecule_and_s": {"ωB97M-V": [-26.8, -24.1, -22.3, -20.9], "PW6B95-D3(BJ)": [-26.9, -24.2, -22.3, -21.0], "PBE0-D3(BJ)": [-26.0, -23.5, -21.7, -20.5], "r²SCAN-D4": [-24.6, -22.4, -20.8, -19.7], "CCSD(T)": [-27.7, -24.8, -22.8, -21.4], "range": [3.1, 2.4, 2.0, 1.7]}, "ωB97M-V_log10_chance_per_collision": [-17.4, -14.7, -13.0, -11.7], "ωB97M-V_limited_at_300_°C_by": "a saddle", "ωB97M-V_tunnelling_factor_at_the_highest_saddle": [1.1, 1.1, 1.0, 1.0]}, "run_times": ["search over shapes, conformers and spins, with the learned potential OrbMol-v2, 4 runs (2 to 7 atoms): 14 to 27 s each on 4 vCPUs (AMD EPYC).", "ωB97X-D3(BJ) relaxations and vibrations, and single points in four functionals, in PySCF, 2 runs (5 to 7 atoms): 312 to 486 s each on 8 vCPUs (AMD EPYC, Intel Xeon).", "ωB97X-D3(BJ) relaxations and vibrations, and single points in four functionals, in PySCF, 2 runs (2 to 4 atoms): 10 to 23 s each on 4 vCPUs (AMD EPYC).", "search for a reaction's path, with the learned potential OrbMol-v2, 2 runs (9 atoms): 225 to 300 s each on 16 vCPUs (AMD EPYC).", "ωB97X-D3(BJ) saddle search and vibrations, and single points in four functionals, in PySCF (9 atoms): 2,480 s on 16 vCPUs (AMD EPYC).", "CCSD(T) in a triple-zeta basis, and MP2 in that and a quadruple-zeta one, in PySCF (9 atoms): 2,452 s on 32 vCPUs (AMD EPYC).", "CCSD(T) in a triple-zeta basis, and MP2 in that and a quadruple-zeta one, in PySCF, 2 runs (5 to 7 atoms): 351 to 828 s each on 16 vCPUs (AMD EPYC).", "CCSD(T) in a triple-zeta basis, and MP2 in that and a quadruple-zeta one, in PySCF, 2 runs (2 to 4 atoms): 6 to 10 s each on 4 vCPUs (AMD EPYC)."]}